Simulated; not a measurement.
{"what": "One Ar atom of 35 eV hits fluorinated monoclinic HfO₂(-111), with 18.3 F per nm², along the normal, as an ion from a plasma would", "aimed_at": "a point 0.1 Å from the middle of the widest gap between the top atoms", "series": "Other records change one of the energy, the projectile, the angle, the aim and the surface.", "method": "Born–Oppenheimer dynamics on r²SCAN forces from plane-wave PAW DFT in VASP, at a cutoff of 400 eV, with the PAW files F_GW_new, Hf_sv_GW, O_GW_new and Ar_GW, the Γ point, Gaussian smearing of 0.08 eV and no dipole correction. Our script moved the atoms by velocity Verlet, with a varying time step. The slab was relaxed in r²SCAN, to forces of 0.04 eV/Å, and starts at rest, with no thermal or zero-point motion. The Ar arrives as a neutral atom with 35 eV far from the surface, and stands for an ion that has been neutralised on its way in. The atoms at the slab's back are on weak springs, with friction and a mass of at least 16 daltons, so that they take up the shock as a deep solid would. Atoms over 4.6 Å to the side of the first contact have a weaker friction, which takes up what would have spread sideways, unless the projectile has touched them or they're off their sites. Spin-polarised states are tried as atoms come loose. They're also tried every 70 steps while a bond is broken. If a trial's state is lower, and the atom or group that gains the moment is loose, that gets the difference back as motion, having been pulled back by too high a state. Otherwise the difference is lost. Whatever comes clear of the slab is taken out of the cell, and its energy is corrected for the rest of its way by calculating it and the slab apart. The run ends 60 fs after the last atom had 1 eV or was on its way out, or at a limit of time or steps. It goes on for up to 510 fs after the hardest collision while a halogen, or a projectile heavier than He, is driven in and most of the energy is potential, since it may then rebound. If a bond has changed, an atom other than H is over 2 Å from its place, or the slab has gained or lost an atom, it's then relaxed with its back held, which is a sudden quench.", "surface": "The slab was cut from the bulk crystal, with 3 trilayers, of which the lowest is held. Some of the top layer's O were each exchanged for two F, at places that were sought with the learned potential PET-MAD and ranked in r²SCAN+rVV10. That layer is an oxyfluoride, with about a quarter of the F below the surface. Its back has the same ending, which is held too. The cell is Hf₃₆O₄₈F₄₈, over 131 Å², and 10.8 Å thick. Here only 45 atoms count as its back, and the rest are free.", "known_errors": "This is one trajectory, and no yield or mean. The first collision changes smoothly with the aim and the energy, but what leaves and what damage stays can change wholly with a shift of a few tenths of an Å, as a real surface's vibrations would bring. The surface is undamaged, where one under a plasma is soon disordered. The electrons stay in their ground state, so an ion's neutralisation energy and any heating of the electrons are left out. Along the part of its path that lies no more than 1 Å outside the slab, Lindhard and Scharff's formula puts the projectile's loss to them at 2.6 eV (8% of its energy), which is only a rough guide for so slow an atom, and ignores the slab's gap, which should lessen it. The usual cells' sizes and frictions were tested with the learned potential NEP89 and a ZBL repulsion, on 780 impacts of Ar at 25 to 75 eV on 13 surfaces, against cells of about 800 to 1,500 atoms, which for the amorphous ones were wider but no deeper. The projectile's fate was the same in 97%, and the energy that it kept differed by a mean 0.4% of the impact's. Where either cell lost an atom off its top, both lost as many in about 70%. The counts of broken bonds differed by 28% of their mean. This sort of impact hasn't been checked against measurements.", "depths": "Depths count down from the host's top, which is the highest atom of its own elements in the slab at rest, outside any loose molecule, and are negative above that. Bonds are judged by distance.", "first_atoms_near_the_line_of_flight_in_r²SCAN": [{"atom": "F", "depth_Å": -0.96, "off_the_line_by_Å": 1.73, "bonded_to": "2 Hf", "its_shortest_bond_Å": 2.0, "Bader_charge_e": -0.71}, {"atom": "F", "depth_Å": -0.33, "off_the_line_by_Å": 1.85, "bonded_to": "3 Hf", "its_shortest_bond_Å": 2.05, "Bader_charge_e": -0.75}, {"atom": "Hf", "depth_Å": 0.48, "off_the_line_by_Å": 0.35, "bonded_to": "3 O and 4 F", "its_shortest_bond_Å": 1.96, "Bader_charge_e": 2.69}, {"atom": "O", "depth_Å": 0.09, "off_the_line_by_Å": 1.71, "bonded_to": "3 Hf", "its_shortest_bond_Å": 1.96, "Bader_charge_e": -1.25}], "outcome_in_r²SCAN": "The Ar is reflected, and keeps 10.91 eV (31.2% of its energy). Nothing else leaves within 208 fs. Once relaxed, the slab's remaining atoms are within 0.5 Å of their places, and no bond between them is broken or new.", "the_trajectory_in_r²SCAN": {"fs": 208, "steps": 100, "the_projectile's_greatest_depth_Å": -0.89, "its_closest_approaches_Å": {"F": 1.8, "Hf": 1.53, "O": 2.01}, "what_came_clear": [{"what": "Ar", "through": "the top", "clear_after_fs": 83, "kinetic_energy_far_away_eV": 10.91, "degrees_from_the_normal": 20, "turned_by_degrees": 160, "cost_of_the_rest_of_its_way_when_taken_out_eV": 0.02}], "greatest_kinetic_energy_of_one_of_the_slab's_atoms_eV": {"O": {"in_the_trajectory": 0.97, "from_a_head-on_collision_of_two_free_atoms": 28.59}, "Hf": {"in_the_trajectory": 10.75, "from_a_head-on_collision_of_two_free_atoms": 20.92}, "F": {"in_the_trajectory": 4.68, "from_a_head-on_collision_of_two_free_atoms": 30.58}}, "where_the_energy_is_at_the_end_eV": {"the_motion_of_all_that_left": 10.91, "the_motion_of_all_that_stayed": 9.69, "potential_energy": 10.71, "taken_up_by_friction": 4.16, "lost_by_the_total's_error": -0.47}, "some_steps": {"columns": ["fs", "the projectile's depth, Å", "its kinetic energy, eV", "its nearest atom, Å", "the slab's kinetic energy, eV", "the potential energy, eV"], "rows": [[1.0, -3.9, 35.03, "F 3.41", 0.0, -0.03], [6.0, -3.25, 35.01, "F 2.87", 0.0, -0.01], [11.0, -2.6, 34.61, "F 2.39", 0.01, 0.39], [16.1, -1.95, 32.57, "F 2.04", 0.15, 2.29], [21.5, -1.31, 23.72, "Hf 1.84", 1.13, 10.09], [26.7, -0.92, 4.76, "Hf 1.53", 5.18, 25.3], [32.2, -0.99, 11.47, "Hf 1.86", 12.57, 10.92], [40.4, -1.43, 12.55, "F 1.80", 12.95, 9.7], [49.1, -1.98, 10.87, "F 2.08", 15.18, 9.11], [58.0, -2.58, 11.0, "F 2.71", 11.74, 12.42], [67.0, -3.2, 10.98, "F 3.22", 9.98, 14.11], [75.9, -3.81, 10.94, "F 3.62", 10.19, 13.76], [118.2, null, null, null, 9.73, 13.36], [202.2, null, null, null, 9.85, 10.75]]}}, "the_hardest_collision": {"about": "The step with the greatest force on the projectile, before anything had left. Its potential energy counts from the slab at rest and the projectile far away, and is a single point in each method on r²SCAN's structures.", "fs": 26.7, "depth_Å": -0.92, "nearest_atom": "Hf", "distance_Å": 1.53, "r²SCAN_force_eV_per_Å": 84.8, "the_projectile's_kinetic_energy_eV": 4.76, "potential_energy_eV": {"r²SCAN": 25.3, "r²SCAN+rVV10": 25.07, "PBEsol": 24.37, "RPBE": 26.31}, "the_methods'_spread": "1.94 eV, which is 6% of the impact's energy"}, "afterwards": {"about": "The slab was relaxed in r²SCAN to forces of 0.07 eV/Å, which can leave a few tenths of an eV of strain. The lasting energy is that of this slab, and of each atom or group that was taken out, relaxed and at rest, over the untouched slab's and the free projectile's. The other methods' are single points on r²SCAN's structures.", "lasting_energy_eV (negative is downhill)": {"r²SCAN": 0.04, "r²SCAN+rVV10": 0.06, "PBEsol": 0.04, "RPBE": -0.09}, "methods_on_its_sign": "too near zero to tell"}, "starting_structure": {"about": "36 atoms at and beneath the first contact, relaxed in r²SCAN. All places are in Cartesian Å, with x and y from the aim, and z from the host's top. The line of flight crosses x = y = 0 at z = 0.00.", "cell": [[11.87, 0.0, 0.0], [-4.945, 11.033, 0.0], [0.0, 0.0, 24.8]], "r²SCAN_gap_on_these_k-points_eV": 5.22, "atoms": ["F 1.06 4.06 1.78", "F 0.40 -3.29 1.78", "F -2.35 0.99 1.19", "F 3.25 -2.68 1.19", "F 1.63 -0.59 0.96", "F -1.40 3.60 0.89", "F 4.21 -0.08 0.89", "F -2.06 -3.76 0.89", "F 2.48 2.37 0.64", "F -3.79 -1.31 0.64", "F -0.89 -1.62 0.33", "Hf 0.72 3.54 0.00", "Hf 0.06 -3.81 0.00", "O -0.11 1.71 -0.09", "Hf -2.20 2.15 -0.29", "Hf 3.40 -1.53 -0.30", "Hf 0.31 -0.16 -0.48", "F -4.24 1.45 -0.72", "F 1.37 -2.23 -0.73", "Hf -2.65 -1.68 -0.98", "Hf 3.62 2.00 -0.98", "F 2.30 0.29 -1.08", "O -1.76 0.18 -1.21", "O -1.50 -3.41 -1.43", "O -0.84 3.94 -1.43", "O 1.87 2.79 -1.71", "O -4.40 -0.89 -1.71", "O 0.31 -0.57 -2.42", "O -2.49 2.14 -2.73", "O 3.12 -1.54 -2.73", "O -2.36 -1.59 -3.07", "Hf -1.39 0.37 -3.35", "O -0.10 1.92 -3.54", "O 0.08 -3.02 -3.78", "Hf 1.38 -1.47 -3.97", "O 2.35 0.49 -4.25"]}, "run_times": ["r²SCAN relaxation in VASP (132 atoms): 1,731 s on 32 vCPUs (AMD EPYC).", "single points of a free atom or molecule in VASP, in several spin states (r²SCAN) (1 atoms): 32 s on 16 vCPUs (AMD EPYC).", "a leg of a r²SCAN trajectory in VASP, 2 runs (133 atoms): 2,188 to 7,301 s each on 32 vCPUs (AMD EPYC, Intel Xeon).", "single points in VASP (r²SCAN, r²SCAN+rVV10, PBEsol, RPBE), 3 runs (132 to 133 atoms): 383 to 508 s each on 32 vCPUs (AMD EPYC).", "single points of a free atom or molecule in VASP, in several spin states (r²SCAN, r²SCAN+rVV10, PBEsol, RPBE) (1 atoms): 54 s on 16 vCPUs (AMD EPYC).", "r²SCAN relaxation in VASP, after an impact (132 atoms): 4,009 s on 32 vCPUs (AMD EPYC).", "r²SCAN single point in VASP, with Bader's charges by critic2 (132 atoms): 262 s on 32 vCPUs (AMD EPYC)."]}